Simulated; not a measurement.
{"material": "Fm-3m ScS(100) on P4₂/mnm SnO₂(100)", "family": "metals on semiconductors and insulators", "design": {"substrate": "SnO2", "film": "ScS", "fit": 1}, "method": "One abrupt interface between two stoichiometric slabs in vacuum, at 0 K, with the film strained to the substrate. Indices are on the axes of each space group's standard setting. Each crystal was relaxed beforehand in r²SCAN+rVV10 in VASP. The learned potential PET-MAD ranked its faces and endings, and with D3 chose the arrangement, and but for magnetic metals and some other magnets set the film's thinning and inner displacements and each slab's far face, which DFT holds as they are. r²SCAN+rVV10 in our DFT code (PAW, 480 eV, dipole correction) relaxed up to 6 Å on each side of the interface, and the same atoms of each slab alone, for up to three pairs of endings. The values are those of the pair with the highest work of separation less the cost of its two cuts, which is the potential's less what the bare slabs gain in DFT. Band edges are those of the unstrained bulk crystals in HSE06, plus any spin–orbit shift from r²SCAN in VASP, lined up by the atoms' potentials in each slab's middle, and followed to the interface along any field there.", "check_against_measurements": {"summary": "The barriers were compared with published measurements on 249 pairs, whatever face was measured and with a pair's two barriers related by its measured gap, and were 0.45 eV off for electrons and 0.53 for holes (root mean square), with the largest misses on wide gaps. Their differences between two substrates under one metal beat predicting none, though for electrons only narrowly without the gaps of over 5 eV, but those between two metals on one substrate didn't: they were 0.44 eV off against 0.38, though 70% of those measured at 0.2 eV or more had the right sign. The works were compared with those of 62 pairs, mostly from liquid drops on ceramics or glass and then raised by 28% (the median by which the solid metals' calculated surface energies exceed their liquids' measured surface tensions), and were 0.76 J/m² too high on average, most of all on nitrides, SiC and diamond, and their differences were worse than predicting none (1.04 against 0.54 J/m²). The dipole is unchecked. Where two metals' barriers were calculated to differ by 0.65 eV or more, the measured difference was typically a third of that, so a ranking of metals is the calculation's, and may not hold in real contacts. The 25 electron barriers that were calculated at 0.6 eV or less, with 1.5 eV or more for holes, were 0.5 eV too low on average. About a fifth of the library was added after this comparison: most of its magnets, ordered alloys and semimetals, every crystal of over 24 atoms, and those with Pr, Nd or a noble gas. Eleven electron barriers with those metals, seven of them Cr's, were then 0.77 eV off, or 0.43 without Cr on BN, which was 2.2 eV too low. Three more were stopped unfinished.", "properties": {"electron barrier": {"bar": "missed, with an error in a change of substrate of 0.63 eV, against a bar of 0.40 and 1.31 for predicting no change", "least_change_taken_as_resolved": "0.65 eV"}, "hole barrier": {"bar": "missed, with an error in a change of substrate of 0.80 eV, against a bar of 0.40 and 1.71 for predicting no change", "least_change_taken_as_resolved": "0.8 eV"}}, "failed": {"a barrier's change between two metals on one substrate": "an error of 0.44 eV, against a bar of 0.40 and 0.38 for predicting no change", "work of separation": "an error in a change of 1.04 J/m², against a bar of 0.45 and 0.54 for predicting no change"}}, "warnings": ["Nothing tests how far the two crystals would react in time, or whether this interface could be grown. Other faces, endings or oxygen contents can give very different values."], "caution": "Some of these results are doubtful; see the notes after them.", "substrate": {"formula": "SnO2", "space_group": "P4_2/mnm", "lattice_lengths_A": [4.752, 4.752, 3.205], "face": "(100)", "cells_in_the_ending": 1, "outer_planes_before_relaxing": "O, Sn at 0.9 Å, O at 1.8 Å, O at 2.4 Å", "on_the_relaxed_bare_face": "each element's outermost atom lies at a depth of 0.0 Å for O and 1.0 Å for Sn", "hse06_gap_eV": 2.85, "r2scan_rvv10_gap_without_spin_orbit_coupling_eV": 1.75, "spin_orbit_coupling_included": true, "bare_ionisation_energy_eV": 9.28, "bare_electron_affinity_eV": 6.43}, "film": {"formula": "ScS", "space_group": "Fm-3m", "lattice_lengths_A": [5.205, 5.205, 5.205], "face": "(100)", "cells_in_the_ending": 1, "outer_planes_before_relaxing": "ScS, ScS at 2.6 Å", "on_the_relaxed_bare_face": "each element's outermost atom lies at a depth of 0.0 Å for S and 0.4 Å for Sc", "note": "The lattice lengths are the unstrained crystal's, and the bare levels the strained film's.", "bare_work_function_eV": 2.83}, "fit": "6 cells of ScS(100) on 5 of SnO₂(100), with [01-3] along [012], in 76.1 Å² and 180 atoms; the film is strained by −2.6% and −3.8% in the plane and +0.9% along its normal", "values": {"electron_barrier_eV": -0.52, "hole_barrier_eV": 3.37, "work_of_separation_J_per_m2": 2.42, "shortest_distance_across_A": 1.84, "interface_dipole_eV": -3.08}, "standard_errors": {"electron_barrier_eV": 0.52, "hole_barrier_eV": 0.52, "interface_dipole_eV": 0.52}, "definitions": {"electron_barrier_eV": "The substrate's conduction edge less the Fermi level.", "hole_barrier_eV": "The Fermi level less the substrate's valence edge.", "work_of_separation_J_per_m2": "The energy to part the interface into two relaxed slabs, with the film still strained.", "shortest_distance_across_A": "The shortest distance between an atom of the substrate and one of the film.", "interface_dipole_eV": "How far joining raises the film's levels against the substrate's, from where a common vacuum level puts them.", "standard_errors": "Rough allowances for tied endings, a field in a slab, charge in r²SCAN's bands or a semimetal's gap on the k-mesh. They aren't statistical, and leave out the method's own error."}, "search": ["the learned potential PET-MAD, with D3's dispersion, relaxed 32 placings, and has a work of separation of 2.42 J/m² for this one", "SnO₂ ends, before relaxing and in one cell of its face, in O, Sn at 0.9 Å, O at 1.8 Å, O at 2.4 Å", "ScS ends, before relaxing and in one cell of its face, in ScS, ScS at 2.6 Å"], "other_endings": [], "bonding": "shortest distance across 1.84 Å (Sc–O, the film's atom first); contacts within 1.17 times their covalent radii and 0.7 Å of both atoms' shortest: Sc–O 9.2 per nm² at 1.84–2.21 Å", "structure": {"cell_A": [[-6.41, 4.752, 0.0], [-3.205, -9.504, 0.0], [0.0, 0.0, 46.08]], "symbols": "O Sn O O Sn O O Sn O O Sn O O Sn O O Sn O O Sn O O Sn O O Sn O O Sn O O Sn O O Sn O O Sn O O Sn O O Sn O O Sn O O Sn O O Sn O O Sn O O Sn O O Sn O O Sn O O Sn O O Sn O O Sn O O Sn O O Sn O O Sn O O Sn O O Sn O O Sn O O Sn O O Sn O O Sn O O Sn O O Sn O O Sn O O Sn O O Sn O O Sn O Sc S Sc S Sc S Sc S Sc S Sc S Sc S Sc S Sc S Sc S Sc S Sc S Sc S Sc S Sc S Sc S Sc S Sc S Sc S Sc S Sc S Sc S Sc S Sc S Sc S Sc S Sc S Sc S Sc S Sc S", "substrate_atoms": 120, "positions_from_the_learned_potential_A": [[-6.41, -3.03, 6.89], [-4.81, -2.43, 7.93], [-6.41, -1.33, 8.79], [-4.81, -3.78, 9.44], [-6.41, -4.75, 10.33], [-4.81, -0.93, 11.24], [-6.41, -3.3, 11.79], [-4.81, -2.38, 12.7], [-6.41, -1.45, 13.62], [-4.81, -3.83, 14.15], [-6.41, -4.75, 15.08], [-4.81, -0.92, 16.0], [-6.41, -3.3, 16.53], [-4.81, -2.38, 17.45], [-6.41, -1.45, 18.38], [-4.81, -3.83, 18.9], [-6.41, -4.75, 19.83], [-4.8, -0.91, 20.77], [-6.39, -3.33, 21.32], [-4.79, -2.36, 22.2], [-6.4, -1.48, 23.13], [-4.8, -3.83, 23.72], [-6.38, -4.8, 24.67], [-5.95, 1.78, 26.44], [-6.41, 1.73, 6.89], [-4.81, 2.32, 7.93], [-6.41, 3.43, 8.79], [-4.81, 0.97, 9.44], [-6.41, 0.01, 10.33], [-8.01, -5.68, 11.24], [-6.41, 1.45, 11.79], [-4.81, 2.38, 12.7], [-6.41, 3.3, 13.62], [-4.81, 0.92, 14.15], [-6.41, 0.0, 15.08], [-8.01, -5.68, 16.0], [-6.41, 1.45, 16.53], [-4.81, 2.38, 17.45], [-6.41, 3.3, 18.38], [-4.81, 0.92, 18.9], [-6.41, 0.0, 19.83], [-8.01, -5.67, 20.77], [-6.45, 1.45, 21.29], [-4.81, 2.33, 22.18], [-6.38, 3.32, 23.11], [-4.84, 0.94, 23.65], [-6.33, -0.05, 24.69], [-8.65, -4.8, 26.2], [-3.21, -3.03, 6.89], [-1.6, -2.43, 7.93], [-3.2, -1.33, 8.79], [-1.6, -3.78, 9.44], [-3.21, -4.75, 10.33], [-1.6, -0.93, 11.24], [-3.2, -3.3, 11.79], [-1.6, -2.38, 12.7], [-3.2, -1.45, 13.62], [-1.6, -3.83, 14.15], [-3.2, -4.75, 15.08], [-1.6, -0.92, 16.0], [-3.2, -3.3, 16.53], [-1.6, -2.38, 17.45], [-3.2, -1.45, 18.38], [-1.6, -3.83, 18.9], [-3.2, -4.75, 19.83], [-1.61, -0.89, 20.79], [-3.2, -3.35, 21.35], [-1.6, -2.37, 22.21], [-3.19, -1.48, 23.21], [-1.53, -3.79, 23.77], [-3.15, -4.67, 24.48], [-1.37, -0.92, 25.52], [-3.21, 1.73, 6.89], [-4.81, -7.18, 7.93], [-6.41, -6.08, 8.79], [-1.6, 0.97, 9.44], [-3.21, 0.01, 10.33], [-4.81, -5.68, 11.24], [-3.2, 1.45, 11.79], [-4.81, -7.13, 12.7], [-6.41, -6.2, 13.62], [-1.6, 0.92, 14.15], [-3.2, 0.0, 15.08], [-4.81, -5.68, 16.0], [-3.2, 1.45, 16.53], [-4.81, -7.13, 17.45], [-6.41, -6.2, 18.38], [-1.6, 0.92, 18.9], [-3.2, 0.0, 19.83], [-4.8, -5.67, 20.77], [-3.18, 1.45, 21.31], [-4.83, -7.1, 22.21], [-6.45, -6.19, 23.18], [-1.69, 1.11, 23.84], [-3.27, -0.06, 24.78], [-3.37, -3.64, 26.27], [-3.21, -7.78, 6.89], [-8.01, -2.43, 7.93], [-3.2, -6.08, 8.79], [-8.01, -3.78, 9.44], [-3.21, -9.5, 10.33], [-8.01, -0.93, 11.24], [-3.2, -8.05, 11.79], [-8.01, -2.38, 12.7], [-3.2, -6.2, 13.62], [-8.01, -3.83, 14.15], [0.0, 0.0, 15.08], [-8.01, -0.92, 16.0], [-3.2, -8.05, 16.53], [-8.01, -2.38, 17.45], [-3.2, -6.2, 18.38], [-8.01, -3.83, 18.9], [0.0, 0.0, 19.83], [-8.01, -0.93, 20.76], [-3.21, -8.11, 21.4], [-7.98, -2.37, 22.17], [-3.2, -6.18, 23.11], [-7.97, -3.78, 23.75], [-3.26, -9.39, 24.37], [-2.71, -6.14, 25.79], [-7.2, -4.13, 38.81], [-3.19, -8.09, 39.19], [-3.19, -8.09, 36.47], [-7.2, -4.13, 36.34], [-7.2, -4.12, 33.79], [-3.19, -8.08, 33.79], [-3.16, -8.08, 31.2], [-7.19, -4.12, 31.16], [-7.41, -4.22, 27.59], [-3.17, -8.0, 28.59], [-5.59, 0.63, 38.81], [-1.59, -3.33, 39.19], [-1.59, -3.33, 36.47], [-5.6, 0.63, 36.34], [-5.59, 0.63, 33.79], [-1.59, -3.33, 33.79], [-1.59, -3.32, 31.22], [-5.6, 0.62, 31.1], [-5.6, 0.65, 27.9], [-1.58, -3.33, 28.65], [-0.79, -0.96, 38.81], [-3.19, -0.17, 39.19], [-3.19, -0.17, 36.47], [-0.79, -0.96, 36.34], [-0.79, -0.95, 33.79], [-3.19, -0.16, 33.79], [-3.19, -0.19, 31.18], [-0.78, -0.95, 31.17], [-6.83, 3.38, 27.1], [-3.18, -0.22, 28.49], [-5.59, -7.29, 38.81], [-4.79, 3.0, 39.19], [-4.79, 3.0, 36.47], [-5.6, -7.29, 36.34], [-5.59, -7.29, 33.79], [-4.79, 3.01, 33.79], [-4.79, 3.01, 31.26], [-5.59, -7.31, 31.21], [-5.56, -7.38, 28.73], [-4.72, 3.03, 28.73], [-2.39, -5.71, 38.81], [-4.79, -4.92, 39.19], [-4.79, -4.92, 36.47], [-2.39, -5.71, 36.34], [-2.39, -5.7, 33.79], [-4.79, -4.91, 33.79], [-4.8, -4.92, 31.21], [-2.39, -5.69, 31.15], [-2.55, -5.58, 27.55], [-4.92, -4.92, 28.55], [-3.99, -2.54, 38.81], [-6.4, -1.75, 39.19], [-6.39, -1.75, 36.47], [-3.99, -2.54, 36.34], [-3.99, -2.54, 33.79], [-6.39, -1.74, 33.79], [-6.41, -1.76, 31.16], [-4.01, -2.55, 31.12], [-3.92, -2.63, 27.75], [-6.45, -1.83, 28.28]], "relaxed_positions_A": [[-6.41, -3.03, 6.89], [-4.81, -2.43, 7.93], [-6.41, -1.33, 8.79], [-4.81, -3.78, 9.44], [-6.41, -4.75, 10.33], [-4.81, -0.93, 11.24], [-6.41, -3.3, 11.79], [-4.81, -2.38, 12.7], [-6.41, -1.45, 13.62], [-4.81, -3.83, 14.15], [-6.41, -4.75, 15.08], [-4.81, -0.92, 16.0], [-6.41, -3.3, 16.53], [-4.81, -2.38, 17.45], [-6.41, -1.45, 18.38], [-4.81, -3.83, 18.9], [-6.41, -4.75, 19.83], [-4.8, -0.9, 20.77], [-6.42, -3.31, 21.28], [-4.8, -2.36, 22.18], [-6.41, -1.5, 23.11], [-4.8, -3.89, 23.58], [-6.37, -4.75, 24.62], [-6.11, 1.74, 26.21], [-6.41, 1.73, 6.89], [-4.81, 2.32, 7.93], [-6.41, 3.43, 8.79], [-4.81, 0.97, 9.44], [-6.41, 0.01, 10.33], [-8.01, -5.68, 11.24], [-6.41, 1.45, 11.79], [-4.81, 2.38, 12.7], [-6.41, 3.3, 13.62], [-4.81, 0.92, 14.15], [-6.41, 0.0, 15.08], [-8.01, -5.68, 16.0], [-6.41, 1.45, 16.53], [-4.81, 2.38, 17.45], [-6.41, 3.3, 18.38], [-4.81, 0.92, 18.9], [-6.41, 0.0, 19.83], [-8.01, -5.68, 20.76], [-6.45, 1.47, 21.26], [-4.8, 2.33, 22.16], [-6.38, 3.31, 23.11], [-4.85, 0.89, 23.56], [-6.32, -0.05, 24.64], [-8.56, -5.02, 26.11], [-3.21, -3.03, 6.89], [-1.6, -2.43, 7.93], [-3.2, -1.33, 8.79], [-1.6, -3.78, 9.44], [-3.21, -4.75, 10.33], [-1.6, -0.93, 11.24], [-3.2, -3.3, 11.79], [-1.6, -2.38, 12.7], [-3.2, -1.45, 13.62], [-1.6, -3.83, 14.15], [-3.2, -4.75, 15.08], [-1.6, -0.92, 16.0], [-3.2, -3.3, 16.53], [-1.6, -2.38, 17.45], [-3.2, -1.45, 18.38], [-1.6, -3.83, 18.9], [-3.2, -4.75, 19.83], [-1.61, -0.9, 20.79], [-3.19, -3.3, 21.31], [-1.61, -2.37, 22.22], [-3.2, -1.48, 23.23], [-1.52, -3.81, 23.77], [-3.18, -4.56, 24.58], [-1.44, -0.83, 25.54], [-3.21, 1.73, 6.89], [-4.81, -7.18, 7.93], [-6.41, -6.08, 8.79], [-1.6, 0.97, 9.44], [-3.21, 0.01, 10.33], [-4.81, -5.68, 11.24], [-3.2, 1.45, 11.79], [-4.81, -7.13, 12.7], [-6.41, -6.2, 13.62], [-1.6, 0.92, 14.15], [-3.2, 0.0, 15.08], [-4.81, -5.68, 16.0], [-3.2, 1.45, 16.53], [-4.81, -7.13, 17.45], [-6.41, -6.2, 18.38], [-1.6, 0.92, 18.9], [-3.2, 0.0, 19.83], [-4.8, -5.66, 20.77], [-3.16, 1.47, 21.28], [-4.81, -7.07, 22.23], [-6.46, -6.2, 23.18], [-1.65, 1.1, 23.81], [-3.26, -0.01, 24.77], [-3.61, -3.19, 26.01], [-3.21, -7.78, 6.89], [-8.01, -2.43, 7.93], [-3.2, -6.08, 8.79], [-8.01, -3.78, 9.44], [-3.21, -9.5, 10.33], [-8.01, -0.93, 11.24], [-3.2, -8.05, 11.79], [-8.01, -2.38, 12.7], [-3.2, -6.2, 13.62], [-8.01, -3.83, 14.15], [0.0, 0.0, 15.08], [-8.01, -0.92, 16.0], [-3.2, -8.05, 16.53], [-8.01, -2.38, 17.45], [-3.2, -6.2, 18.38], [-8.01, -3.83, 18.9], [0.0, 0.0, 19.83], [-8.02, -0.92, 20.76], [-3.21, -8.08, 21.37], [-8.01, -2.35, 22.2], [-3.19, -6.15, 23.19], [-7.99, -3.77, 23.74], [-3.24, -9.44, 24.4], [-2.66, -5.89, 25.97], [-7.18, -4.43, 38.73], [-3.18, -8.39, 39.1], [-3.18, -8.4, 36.38], [-7.18, -4.43, 36.26], [-7.18, -4.43, 33.71], [-3.18, -8.39, 33.71], [-3.2, -8.38, 31.06], [-7.18, -4.42, 31.07], [-7.35, -4.54, 27.57], [-3.18, -8.42, 28.48], [-5.58, 0.32, 38.73], [-1.57, -3.64, 39.1], [-1.57, -3.64, 36.38], [-5.58, 0.32, 36.26], [-5.58, 0.32, 33.71], [-1.57, -3.64, 33.71], [-1.57, -3.63, 31.07], [-5.58, 0.32, 31.06], [-5.56, 0.41, 27.46], [-1.53, -3.67, 28.49], [-0.77, -1.27, 38.73], [-3.18, -0.47, 39.1], [-3.18, -0.48, 36.38], [-0.77, -1.27, 36.26], [-0.77, -1.26, 33.71], [-3.18, -0.47, 33.71], [-3.17, -0.46, 31.01], [-0.76, -1.27, 31.09], [-6.91, 3.25, 27.09], [-3.18, -0.5, 28.38], [-5.58, -7.6, 38.73], [-4.78, 2.69, 39.1], [-4.78, 2.69, 36.38], [-5.58, -7.6, 36.26], [-5.58, -7.6, 33.71], [-4.78, 2.7, 33.71], [-4.74, 2.69, 31.12], [-5.57, -7.6, 31.16], [-5.57, -7.64, 28.69], [-4.75, 2.7, 28.58], [-2.37, -6.02, 38.73], [-4.78, -5.23, 39.1], [-4.78, -5.23, 36.38], [-2.38, -6.02, 36.26], [-2.37, -6.01, 33.71], [-4.78, -5.22, 33.71], [-4.79, -5.23, 31.05], [-2.37, -6.01, 31.02], [-2.45, -6.02, 27.82], [-4.86, -5.22, 28.4], [-3.98, -2.85, 38.73], [-6.38, -2.06, 39.1], [-6.38, -2.06, 36.38], [-3.98, -2.85, 36.26], [-3.98, -2.84, 33.71], [-6.38, -2.05, 33.71], [-6.38, -2.06, 30.99], [-3.98, -2.84, 31.03], [-3.92, -2.89, 27.81], [-6.41, -2.1, 28.21]], "largest_force_eV_per_A": 0.03}, "notes_on_the_results": {"known_limit": "Against measurements of liquid metals on crystals with a gap, this method's works of separation did worse than predicting no change. They are those of ideal, clean faces, and can be many times the measured ones, above all on diamond, SiC and nitrides. ", "warnings": ["The Fermi level has reached r²SCAN's own conduction band, whose carriers hold it back, so the barriers are less sure. The edges are read just behind the relaxed atoms.", "A negative barrier's size isn't reliable, since the edges were corrected after the charge had settled, and the k-mesh misses the band's extremum. It means that there is little or no barrier, and that the other is about the gap.", "The joined cell has rearranged, moving an atom of O in SnO₂ by 3.0 Å and an atom of Sc in ScS by 1.4 Å, and another search could end elsewhere.", "The crystals have begun to react or mix, and the values include that. These atoms have lost at least half of their shortest bonds to their own crystal, and are bonded to the other: 3 O of SnO₂ (from Sn to Sc)."]}, "run_times": ["structure search with the learned potential PET-MAD and D3 (180 atoms): 568 s on 16 vCPUs (AMD EPYC).", "r²SCAN+rVV10 potentials and edges of a bulk crystal in our DFT code (6 atoms): 6 s on 16 vCPUs (Intel Xeon).", "HSE06 band edges of a bulk crystal in our DFT code (6 atoms): 5 s on 16 vCPUs (AMD EPYC).", "r²SCAN+rVV10 relaxation of a slab in our DFT code, 3 runs (60 to 180 atoms): 36 to 393 s each on 16 vCPUs (AMD EPYC, Intel Xeon).", "r²SCAN+rVV10 single point of a slab in our DFT code (180 atoms): 318 s on 60 vCPUs (Intel Xeon).", "r²SCAN+rVV10 single point of a slab in our DFT code, 2 runs (60 to 120 atoms): 27 to 140 s each on 16 vCPUs (AMD EPYC)."]}